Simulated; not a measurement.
{"material": "P6₃/mmc Hf(10-11) on Pnma BaCu₂S₂(001)", "family": "metals on semiconductors and insulators", "design": {"substrate": "BaCu2S2", "film": "Hf", "fit": 1}, "method": "One abrupt interface between two stoichiometric slabs in vacuum, at 0 K, with the film strained to the substrate. Indices are on the axes of each space group's standard setting. Each crystal was relaxed beforehand in r²SCAN+rVV10 in VASP. The learned potential PET-MAD ranked its faces and endings, and with D3 chose the arrangement, and but for magnetic metals and some other magnets set the film's thinning and inner displacements and each slab's far face, which DFT holds as they are. r²SCAN+rVV10 in our DFT code (PAW, 480 eV, dipole correction) relaxed up to 6 Å on each side of the interface, and the same atoms of each slab alone, for up to three pairs of endings. The values are those of the pair with the highest work of separation less the cost of its two cuts, which is the potential's less what the bare slabs gain in DFT. Band edges are those of the unstrained bulk crystals in HSE06, plus any spin–orbit shift from r²SCAN in VASP, lined up by the atoms' potentials in each slab's middle, and followed to the interface along any field there.", "check_against_measurements": {"summary": "The barriers were compared with published measurements on 249 pairs, whatever face was measured and with a pair's two barriers related by its measured gap, and were 0.45 eV off for electrons and 0.53 for holes (root mean square), with the largest misses on wide gaps. Their differences between two substrates under one metal beat predicting none, though for electrons only narrowly without the gaps of over 5 eV, but those between two metals on one substrate didn't: they were 0.44 eV off against 0.38, though 70% of those measured at 0.2 eV or more had the right sign. The works were compared with those of 62 pairs, mostly from liquid drops on ceramics or glass and then raised by 28% (the median by which the solid metals' calculated surface energies exceed their liquids' measured surface tensions), and were 0.76 J/m² too high on average, most of all on nitrides, SiC and diamond, and their differences were worse than predicting none (1.04 against 0.54 J/m²). The dipole is unchecked. Where two metals' barriers were calculated to differ by 0.65 eV or more, the measured difference was typically a third of that, so a ranking of metals is the calculation's, and may not hold in real contacts. The 25 electron barriers that were calculated at 0.6 eV or less, with 1.5 eV or more for holes, were 0.5 eV too low on average. About a fifth of the library was added after this comparison: most of its magnets, ordered alloys and semimetals, every crystal of over 24 atoms, and those with Pr, Nd or a noble gas. Eleven electron barriers with those metals, seven of them Cr's, were then 0.77 eV off, or 0.43 without Cr on BN, which was 2.2 eV too low. Three more were stopped unfinished.", "properties": {"electron barrier": {"bar": "missed, with an error in a change of substrate of 0.63 eV, against a bar of 0.40 and 1.31 for predicting no change", "least_change_taken_as_resolved": "0.65 eV"}, "hole barrier": {"bar": "missed, with an error in a change of substrate of 0.80 eV, against a bar of 0.40 and 1.71 for predicting no change", "least_change_taken_as_resolved": "0.8 eV"}}, "failed": {"a barrier's change between two metals on one substrate": "an error of 0.44 eV, against a bar of 0.40 and 0.38 for predicting no change", "work of separation": "an error in a change of 1.04 J/m², against a bar of 0.45 and 0.54 for predicting no change"}}, "known_limit": "Against measurements of liquid metals on crystals with a gap, this method's works of separation did worse than predicting no change. They are those of ideal, clean faces, and can be many times the measured ones, above all on diamond, SiC and nitrides.", "warnings": ["Nothing tests how far the two crystals would react in time, or whether this interface could be grown. Other faces, endings or oxygen contents can give very different values."], "caution": "Some of these results are doubtful; see the notes after them.", "substrate": {"formula": "BaCu2S2", "space_group": "Pnma", "lattice_lengths_A": [9.189, 4.003, 10.32], "face": "(001)", "cells_in_the_ending": 1, "outer_planes_before_relaxing": "Cu, CuS at 0.7 Å, CuS at 1.6 Å, Cu at 2.3 Å", "on_the_relaxed_bare_face": "each element's outermost atom lies at a depth of 0.0 Å for Cu, 0.0 Å for S and 2.8 Å for Ba", "hse06_gap_eV": 2.03, "r2scan_rvv10_gap_without_spin_orbit_coupling_eV": 1.29, "spin_orbit_coupling_included": true, "bare_ionisation_energy_eV": 5.56, "bare_electron_affinity_eV": 3.53}, "film": {"formula": "Hf", "space_group": "P6_3/mmc", "lattice_lengths_A": [3.183, 3.183, 5.022], "face": "(10-11)", "cells_in_the_ending": 1, "outer_planes_before_relaxing": "Hf, Hf at 0.4 Å, Hf at 2.4 Å, Hf at 2.8 Å", "note": "The lattice lengths are the unstrained crystal's, and the bare levels the strained film's.", "bare_work_function_eV": 4.03}, "fit": "6 cells of Hf(10-11) on 3 of BaCu₂S₂(001), with [4-51-3] along [1-10], in 110.3 Å² and 210 atoms; the film is strained by +3.7% and −2.7% in the plane and −0.5% along its normal", "values": {"electron_barrier_eV": 1.06, "hole_barrier_eV": 0.97, "work_of_separation_J_per_m2": 3.41, "shortest_distance_across_A": 2.41, "interface_dipole_eV": -0.55}, "standard_errors": {}, "definitions": {"electron_barrier_eV": "The substrate's conduction edge less the Fermi level.", "hole_barrier_eV": "The Fermi level less the substrate's valence edge.", "work_of_separation_J_per_m2": "The energy to part the interface into two relaxed slabs, with the film still strained.", "shortest_distance_across_A": "The shortest distance between an atom of the substrate and one of the film.", "interface_dipole_eV": "How far joining raises the film's levels against the substrate's, from where a common vacuum level puts them."}, "search": ["the learned potential PET-MAD, with D3's dispersion, relaxed 48 placings of 3 pairs of endings, and has a work of separation of 3.47 J/m² for this one", "BaCu₂S₂ ends, before relaxing and in one cell of its face, in Cu, CuS at 0.7 Å, CuS at 1.6 Å, Cu at 2.3 Å", "Hf ends, before relaxing and in one cell of its face, in Hf, Hf at 0.4 Å, Hf at 2.4 Å, Hf at 2.8 Å"], "other_endings": ["in the same DFT with BaCu₂S₂ ending in BaS, Cu at 0.7 Å, CuS at 1.4 Å, CuS at 2.3 Å, which ranks 1.43 J/m² behind: electron barrier 0.70 eV, hole barrier 1.33 eV, dipole +2.02 eV and work of separation 1.96 J/m², with a bare ionisation energy of 3.34 eV for BaCu₂S₂ and Hf–S nearest across (its joined cell's furthest atom, of S, moved 2.43 Å; less sure, for a rearranged joined cell, a rearranged bare slab and the start of a reaction or of mixing)"], "bonding": "shortest distance across 2.41 Å (Hf–S, the film's atom first); contacts within 1.17 times their covalent radii and 0.7 Å of both atoms' shortest: Hf–S 15.4 per nm² at 2.41–3.26 Å, Hf–Cu 31.7 per nm² at 2.60–3.37 Å", "structure": {"cell_A": [[4.003, 9.189, 0.0], [-12.009, 0.0, 0.0], [0.0, 0.0, 50.4]], "symbols": "S Ba Ba S Cu Cu S S Cu Cu S Ba Ba S Cu Cu S S Cu Cu S Ba Ba S Cu Cu S S Cu Cu S Ba Ba S Cu Cu S S Cu Cu S Ba Ba S Cu Cu S S Cu Cu S Ba Ba S Cu Cu S S Cu Cu S Ba Ba S Cu Cu S S Cu Cu S Ba Ba S Cu Cu S S Cu Cu S Ba Ba S Cu Cu S S Cu Cu S Ba Ba S Cu Cu S S Cu Cu S Ba Ba S Cu Cu S S Cu Cu S Ba Ba S Cu Cu S S Cu Cu S Ba Ba S Cu Cu S S Cu Cu S Ba Ba S Cu Cu S S Cu Cu S Ba Ba S Cu Cu S S Cu Cu Hf Hf Hf Hf Hf Hf Hf Hf Hf Hf Hf Hf Hf Hf Hf Hf Hf Hf Hf Hf Hf Hf Hf Hf Hf Hf Hf Hf Hf Hf Hf Hf Hf Hf Hf Hf Hf Hf Hf Hf Hf Hf Hf Hf Hf Hf Hf Hf Hf Hf Hf Hf Hf Hf Hf Hf Hf Hf Hf Hf", "substrate_atoms": 150, "positions_from_the_learned_potential_A": [[-5.01, 9.13, 7.17], [-7.01, 2.21, 7.29], [-7.01, 7.1, 8.53], [-5.0, 4.5, 8.67], [-5.0, 0.51, 9.39], [-7.0, 3.9, 9.99], [-7.0, 1.52, 10.13], [-5.0, 7.75, 10.86], [-5.0, 5.36, 10.88], [-7.0, 8.62, 11.66], [-7.0, 4.8, 12.19], [-5.0, 2.25, 12.31], [-5.0, 6.8, 13.79], [-7.01, 0.18, 13.89], [-7.01, 4.08, 14.45], [-5.0, 0.75, 15.16], [-5.0, 3.15, 15.2], [-7.01, 6.04, 16.03], [-7.01, 8.44, 16.07], [-5.0, 5.11, 16.78], [-5.0, 9.01, 17.34], [-7.01, 2.39, 17.44], [-7.01, 6.98, 18.95], [-5.0, 4.42, 19.05], [-5.0, 0.51, 19.61], [-7.01, 3.84, 20.32], [-7.01, 1.44, 20.36], [-5.0, 7.74, 21.19], [-5.0, 5.35, 21.23], [-7.01, 8.68, 21.94], [-7.01, 4.77, 22.51], [-5.0, 2.21, 22.6], [-5.0, 6.8, 24.11], [-7.01, 0.18, 24.21], [-7.01, 4.08, 24.77], [-5.0, 0.75, 25.48], [-5.0, 3.15, 25.52], [-7.01, 6.04, 26.35], [-7.01, 8.44, 26.39], [-5.02, 5.09, 26.95], [-5.04, 9.07, 27.75], [-7.03, 2.44, 27.89], [-7.01, 6.95, 29.19], [-4.92, 4.33, 29.06], [-5.17, 0.55, 29.93], [-7.96, 4.25, 31.52], [-6.46, 2.03, 31.35], [-4.45, 5.55, 32.88], [-5.54, 4.66, 31.08], [-5.25, 8.32, 32.14], [-1.0, 9.13, 7.17], [-3.01, 2.21, 7.29], [-3.0, 7.1, 8.53], [-1.0, 4.5, 8.67], [-1.0, 0.51, 9.39], [-3.0, 3.9, 9.99], [-3.0, 1.52, 10.13], [-1.0, 7.75, 10.86], [-1.0, 5.36, 10.88], [-3.0, 8.62, 11.66], [-3.0, 4.8, 12.19], [-1.0, 2.25, 12.31], [-1.0, 6.8, 13.79], [-3.0, 0.18, 13.89], [-3.0, 4.08, 14.45], [-1.0, 0.75, 15.16], [-1.0, 3.15, 15.2], [-3.0, 6.04, 16.03], [-3.0, 8.44, 16.07], [-1.0, 5.11, 16.78], [-1.0, 9.01, 17.34], [-3.0, 2.39, 17.44], [-3.0, 6.98, 18.95], [-1.0, 4.42, 19.05], [-1.0, 0.51, 19.61], [-3.0, 3.84, 20.32], [-3.0, 1.44, 20.36], [-1.0, 7.74, 21.19], [-1.0, 5.35, 21.23], [-3.0, 8.68, 21.94], [-3.0, 4.77, 22.51], [-1.0, 2.21, 22.6], [-1.0, 6.8, 24.11], [-3.0, 0.18, 24.21], [-3.0, 4.08, 24.77], [-1.0, 0.75, 25.48], [-1.0, 3.15, 25.52], [-3.0, 6.04, 26.35], [-3.0, 8.44, 26.39], [-1.0, 5.12, 27.05], [-1.11, 9.04, 27.74], [-2.94, 2.36, 27.84], [-3.11, 6.71, 29.24], [-0.87, 4.41, 29.25], [-1.07, 2.04, 31.56], [-3.44, 2.75, 32.04], [-3.01, 0.95, 30.65], [-1.4, 7.72, 31.55], [-1.07, 4.56, 31.47], [-3.2, 9.1, 31.32], [3.0, 9.13, 7.17], [-11.01, 2.21, 7.29], [1.0, 7.1, 8.53], [-9.0, 4.5, 8.67], [-9.0, 0.51, 9.39], [1.0, 3.9, 9.99], [-11.01, 1.52, 10.13], [3.0, 7.75, 10.86], [-9.01, 5.36, 10.88], [1.0, 8.62, 11.66], [1.0, 4.8, 12.19], [-9.01, 2.25, 12.31], [-9.01, 6.8, 13.79], [-11.01, 0.18, 13.89], [1.0, 4.08, 14.45], [-9.01, 0.75, 15.16], [-9.01, 3.15, 15.2], [1.0, 6.04, 16.03], [1.0, 8.44, 16.07], [-9.01, 5.11, 16.78], [3.0, 9.01, 17.34], [1.0, 2.39, 17.44], [1.0, 6.98, 18.95], [-9.01, 4.42, 19.05], [-9.01, 0.51, 19.61], [1.0, 3.84, 20.32], [-11.01, 1.44, 20.36], [3.0, 7.74, 21.19], [-9.01, 5.35, 21.23], [1.0, 8.68, 21.94], [1.0, 4.77, 22.51], [-9.01, 2.21, 22.6], [-9.01, 6.8, 24.11], [-11.01, 0.18, 24.21], [1.0, 4.08, 24.77], [-9.01, 0.75, 25.48], [-9.01, 3.15, 25.52], [1.0, 6.04, 26.35], [1.0, 8.44, 26.39], [-9.02, 5.11, 27.08], [3.01, 9.02, 27.62], [0.99, 2.37, 27.81], [1.0, 7.07, 29.29], [-8.96, 4.48, 29.33], [-9.18, 0.34, 30.01], [1.29, 4.04, 30.69], [-10.69, 1.73, 31.13], [-8.52, 7.66, 31.71], [2.1, 5.73, 32.2], [1.45, 8.65, 32.26], [-2.89, 2.82, 43.23], [-5.99, 1.91, 42.89], [-3.84, 0.95, 41.0], [-6.89, 0.07, 40.55], [-5.49, 2.1, 38.52], [-2.52, 1.25, 38.14], [-6.57, 0.38, 35.8], [-4.15, 2.43, 35.75], [-2.0, 1.45, 34.02], [-4.94, 0.6, 33.05], [-8.89, 2.82, 43.23], [0.01, 1.91, 42.89], [-9.85, 0.95, 41.0], [-0.88, 0.07, 40.55], [0.51, 2.1, 38.52], [-8.53, 1.25, 38.14], [-0.42, 0.23, 36.21], [-10.14, 2.22, 35.67], [-8.37, 1.47, 33.23], [-11.4, 0.33, 33.21], [1.78, 8.94, 43.23], [-1.32, 8.04, 42.89], [0.83, 7.07, 41.0], [-2.22, 6.2, 40.55], [-0.82, 8.23, 38.52], [2.15, 7.38, 38.14], [-1.85, 6.38, 36.1], [0.3, 8.54, 35.69], [2.55, 7.47, 34.24], [-0.25, 6.45, 33.38], [-4.22, 8.94, 43.23], [-7.32, 8.04, 42.89], [-5.18, 7.07, 41.0], [-8.22, 6.2, 40.55], [-6.82, 8.23, 38.52], [-3.86, 7.38, 38.14], [-7.65, 6.36, 36.19], [-5.5, 8.49, 35.45], [-3.17, 7.57, 33.62], [-6.79, 6.43, 33.16], [2.45, 5.88, 43.23], [-0.65, 4.98, 42.89], [1.5, 4.01, 41.0], [-1.55, 3.13, 40.55], [-0.15, 5.16, 38.52], [-9.19, 4.31, 38.14], [-1.04, 3.28, 36.19], [1.08, 5.41, 35.86], [-8.74, 4.42, 34.14], [0.54, 3.42, 33.27], [-3.56, 5.88, 43.23], [-6.66, 4.98, 42.89], [-4.51, 4.01, 41.0], [-7.55, 3.13, 40.55], [-6.16, 5.16, 38.52], [-3.19, 4.31, 38.14], [-7.07, 3.28, 36.22], [-4.83, 5.47, 35.63], [-2.45, 4.42, 33.83], [-5.87, 3.46, 33.43]], "relaxed_positions_A": [[-5.01, 9.13, 7.17], [-7.01, 2.21, 7.29], [-7.01, 7.1, 8.53], [-5.0, 4.5, 8.67], [-5.0, 0.51, 9.39], [-7.0, 3.9, 9.99], [-7.0, 1.52, 10.13], [-5.0, 7.75, 10.86], [-5.0, 5.36, 10.88], [-7.0, 8.62, 11.66], [-7.0, 4.8, 12.19], [-5.0, 2.25, 12.31], [-5.0, 6.8, 13.79], [-7.01, 0.18, 13.89], [-7.01, 4.08, 14.45], [-5.0, 0.75, 15.16], [-5.0, 3.15, 15.2], [-7.01, 6.04, 16.03], [-7.01, 8.44, 16.07], [-5.0, 5.11, 16.78], [-5.0, 9.01, 17.34], [-7.01, 2.39, 17.44], [-7.01, 6.98, 18.95], [-5.0, 4.42, 19.05], [-5.0, 0.51, 19.61], [-7.01, 3.84, 20.32], [-7.01, 1.44, 20.36], [-5.0, 7.74, 21.19], [-5.0, 5.35, 21.23], [-7.01, 8.68, 21.94], [-7.01, 4.77, 22.51], [-5.0, 2.21, 22.6], [-5.0, 6.8, 24.11], [-7.01, 0.18, 24.21], [-7.01, 4.08, 24.77], [-5.0, 0.75, 25.48], [-5.0, 3.15, 25.52], [-7.01, 6.04, 26.35], [-7.01, 8.44, 26.39], [-5.01, 5.06, 26.94], [-5.0, 9.0, 27.66], [-7.01, 2.42, 27.92], [-6.98, 6.9, 29.2], [-4.93, 4.36, 29.1], [-5.01, 0.54, 30.1], [-7.75, 4.48, 31.55], [-6.46, 2.03, 31.38], [-4.57, 5.55, 33.1], [-5.31, 4.72, 31.18], [-5.46, 8.49, 32.02], [-1.0, 9.13, 7.17], [-3.01, 2.21, 7.29], [-3.0, 7.1, 8.53], [-1.0, 4.5, 8.67], [-1.0, 0.51, 9.39], [-3.0, 3.9, 9.99], [-3.0, 1.52, 10.13], [-1.0, 7.75, 10.86], [-1.0, 5.36, 10.88], [-3.0, 8.62, 11.66], [-3.0, 4.8, 12.19], [-1.0, 2.25, 12.31], [-1.0, 6.8, 13.79], [-3.0, 0.18, 13.89], [-3.0, 4.08, 14.45], [-1.0, 0.75, 15.16], [-1.0, 3.15, 15.2], [-3.0, 6.04, 16.03], [-3.0, 8.44, 16.07], [-1.0, 5.11, 16.78], [-1.0, 9.01, 17.34], [-3.0, 2.39, 17.44], [-3.0, 6.98, 18.95], [-1.0, 4.42, 19.05], [-1.0, 0.51, 19.61], [-3.0, 3.84, 20.32], [-3.0, 1.44, 20.36], [-1.0, 7.74, 21.19], [-1.0, 5.35, 21.23], [-3.0, 8.68, 21.94], [-3.0, 4.77, 22.51], [-1.0, 2.21, 22.6], [-1.0, 6.8, 24.11], [-3.0, 0.18, 24.21], [-3.0, 4.08, 24.77], [-1.0, 0.75, 25.48], [-1.0, 3.15, 25.52], [-3.0, 6.04, 26.35], [-3.0, 8.44, 26.39], [-0.99, 5.07, 27.03], [-1.05, 9.03, 27.78], [-2.94, 2.35, 27.86], [-3.06, 6.72, 29.23], [-0.97, 4.42, 29.24], [-1.39, 2.45, 31.71], [-3.93, 2.54, 31.84], [-2.79, 0.91, 30.67], [-1.49, 7.76, 31.61], [-0.65, 4.79, 31.4], [-3.29, 9.12, 31.37], [3.0, 9.13, 7.17], [-11.01, 2.21, 7.29], [1.0, 7.1, 8.53], [-9.0, 4.5, 8.67], [-9.0, 0.51, 9.39], [1.0, 3.9, 9.99], [-11.01, 1.52, 10.13], [3.0, 7.75, 10.86], [-9.01, 5.36, 10.88], [1.0, 8.62, 11.66], [1.0, 4.8, 12.19], [-9.01, 2.25, 12.31], [-9.01, 6.8, 13.79], [-11.01, 0.18, 13.89], [1.0, 4.08, 14.45], [-9.01, 0.75, 15.16], [-9.01, 3.15, 15.2], [1.0, 6.04, 16.03], [1.0, 8.44, 16.07], [-9.01, 5.11, 16.78], [3.0, 9.01, 17.34], [1.0, 2.39, 17.44], [1.0, 6.98, 18.95], [-9.01, 4.42, 19.05], [-9.01, 0.51, 19.61], [1.0, 3.84, 20.32], [-11.01, 1.44, 20.36], [3.0, 7.74, 21.19], [-9.01, 5.35, 21.23], [1.0, 8.68, 21.94], [1.0, 4.77, 22.51], [-9.01, 2.21, 22.6], [-9.01, 6.8, 24.11], [-11.01, 0.18, 24.21], [1.0, 4.08, 24.77], [-9.01, 0.75, 25.48], [-9.01, 3.15, 25.52], [1.0, 6.04, 26.35], [1.0, 8.44, 26.39], [-9.01, 5.06, 27.07], [3.03, 9.0, 27.61], [0.99, 2.4, 27.94], [1.05, 6.99, 29.26], [-8.93, 4.47, 29.36], [-9.08, 0.32, 29.84], [1.98, 3.72, 31.3], [-10.43, 1.52, 31.27], [-8.24, 7.93, 31.8], [1.7, 5.85, 32.2], [0.95, 8.44, 32.21], [-3.04, 2.78, 43.31], [-6.14, 1.88, 42.98], [-3.99, 0.91, 41.08], [-7.03, 0.04, 40.63], [-5.64, 2.07, 38.6], [-2.67, 1.22, 38.22], [-6.74, 0.25, 36.02], [-4.29, 2.41, 35.83], [-2.28, 1.34, 33.94], [-5.27, 0.57, 33.31], [-9.04, 2.78, 43.31], [-0.13, 1.88, 42.98], [-9.99, 0.91, 41.08], [-1.03, 0.04, 40.63], [0.37, 2.07, 38.6], [-8.67, 1.22, 38.22], [-0.6, 0.21, 36.26], [-10.26, 2.3, 35.8], [-8.45, 1.53, 33.31], [-11.47, 0.57, 33.44], [1.64, 8.91, 43.31], [-1.47, 8.01, 42.98], [0.68, 7.04, 41.08], [-2.36, 6.16, 40.63], [-0.97, 8.19, 38.6], [2.0, 7.34, 38.22], [-1.98, 6.28, 36.16], [0.23, 8.51, 35.85], [2.44, 7.5, 34.11], [-0.44, 6.54, 33.54], [-4.37, 8.91, 43.31], [-7.47, 8.01, 42.98], [-5.32, 7.04, 41.08], [-8.37, 6.16, 40.63], [-6.97, 8.19, 38.6], [-4.0, 7.34, 38.22], [-7.86, 6.33, 36.23], [-5.68, 8.5, 35.65], [-3.46, 7.64, 33.63], [-6.8, 6.55, 33.26], [2.3, 5.84, 43.31], [-0.8, 4.94, 42.98], [1.35, 3.97, 41.08], [-1.69, 3.1, 40.63], [-0.3, 5.13, 38.6], [-9.34, 4.28, 38.22], [-1.23, 3.23, 36.18], [1.03, 5.43, 35.94], [-8.87, 4.48, 34.06], [0.35, 3.56, 33.5], [-3.7, 5.84, 43.31], [-6.8, 4.94, 42.98], [-4.65, 3.97, 41.08], [-7.7, 3.1, 40.63], [-6.3, 5.13, 38.6], [-3.34, 4.28, 38.22], [-7.23, 3.22, 36.23], [-4.98, 5.42, 35.73], [-2.6, 4.28, 33.63], [-5.99, 3.49, 33.47]], "largest_force_eV_per_A": 0.039}, "notes_on_the_results": {"warnings": ["Alone, the slab of BaCu₂S₂ has states deep in its gap, as a face that isn't fully reconstructed does. Its bare levels, the dipole and the work may therefore be far from a real surface's, and so may the line-up where the crystals hardly bond.", "The joined cell has rearranged, moving an atom of S in BaCu₂S₂ by 2.7 Å, and another search could end elsewhere.", "The crystals have begun to react or mix, and the values include that. These atoms have lost at least half of their shortest bonds to their own crystal, and are bonded to the other: 1 S of BaCu₂S₂ (from Cu to Hf) and 1 Cu of BaCu₂S₂ (from S to Hf)."]}, "run_times": ["structure search with the learned potential PET-MAD and D3 (210 atoms): 860 s on 16 vCPUs (AMD EPYC).", "r²SCAN+rVV10 potentials and edges of a bulk crystal in our DFT code (20 atoms): 8 s on 16 vCPUs (AMD EPYC).", "HSE06 band edges of a bulk crystal in our DFT code (20 atoms): 9 s on 60 vCPUs (AMD EPYC).", "r²SCAN+rVV10 relaxation of a slab in our DFT code, 6 runs (60 to 210 atoms): 194 to 3,963 s each on 16 vCPUs (Intel Xeon).", "r²SCAN+rVV10 single point of a slab in our DFT code, 4 runs (150 to 210 atoms): 190 to 840 s each on 60 vCPUs (Intel Xeon).", "r²SCAN+rVV10 single point of a slab in our DFT code (60 atoms): 207 s on 16 vCPUs (Intel Xeon)."]}